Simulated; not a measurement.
{"formula": "Co2MnS4", "space_group": "Fd-3m", "property": "altermagnetism and spin splitting", "method": {"name": "r²SCAN", "program": "dft", "known_error": "Its classing of a given order agreed with a second analysis for all 137 antiferromagnets in our tests, so it is as sure as the calculated order and structure."}, "notes": ["The remaining notes are on the crystal's structure and ground state.", "r²SCAN can choose the wrong magnetic order, or give one to a crystal that really has none."], "caution": "The crystal's structure or ground state is in some doubt; see the notes after the results.", "values": {"is_altermagnet": false, "largest_spin_moment_within_a_sphere_μB": 3.9}, "structure": {"origin_choice": 2, "cell": {"a": 9.64}, "sites": [["Co", "16c", 0, 0, 0], ["Mn", "8b", 0.375, 0.375, 0.375], ["S", "32e", 0.2347, 0.2347, 0.2347]], "relaxed_in": "r²SCAN", "starting_structure": "a guess, made by putting other elements into another crystal's structure, and relaxing or resizing it with learned potentials"}, "ground_state": {"method": "r²SCAN", "program": "dft", "energy_above_hull_meV_per_atom": 11, "magnetic_order": "antiferromagnetic"}, "notes_on_the_results": {"notes": ["In the calculated order, spins are opposed in all of the Mn–Mn pairs at 4.17 Å. The real crystal's pattern can be another.", "It isn't an altermagnet, since an inversion takes one spin's atoms to the other's, which makes the two spins' bands the same at every k-point. None of the orders that were searched is one.", "The remaining notes are on the crystal's structure and ground state.", "Without a U, the gap in r²SCAN of a compound with moments on an open d shell can be several times too narrow."]}}